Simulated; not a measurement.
{"property": "how strain changes a point defect's energies", "host": "rock-salt MgO", "formula": "MgO", "defect": "Li on a site of Mg paired with Li on a site of Mg", "symbol": "Li_Mg–Li_Mg", "method": "Plane-wave PAW DFT, in a supercell of 160 sites with one k-point away from Γ, Gaussian smearing of 0.01 eV and no symmetry, at 0 K and without vibrations, dispersion or spin–orbit coupling. Each charge starts from its own lowest site, structure and spin, which a search of many sites, rebonded shapes and random moves had found in r²SCAN and HSE06, without strain and with an older build. HSE06 relaxed the atoms to 0.005 eV/Å without strain, and to 0.01 at each strain of the series. DD-r²SCAN, r²SCAN and HSEsol each moved the atoms again, without strain. Each method has its own lattice and elastic constants, and its cutoff's middle is 510 eV in HSE06, 570 eV in DD-r²SCAN, 570 eV in r²SCAN and 570 eV in HSEsol. DD-r²SCAN is a dielectric-dependent global hybrid on r²SCAN, whose 33.3% of exact exchange is the inverse of r²SCAN's optical permittivity. G₀W₀ gives only the slope of the host's gap, on r²SCAN's orbitals and lattice and among 6×6×6 k-points. Each relaxed cell was searched for lower electronic states, with an open shell's net spin held. A strained one starts from the unstrained structure and magnetic order, so another form may come lower under strain. Dipoles come from the stress less the perfect supercell's, averaged over the defect's own symmetry. Charged formation energies have Kumagai and Oba's correction, with r²SCAN's static permittivity and its slope in the strain. Their dipoles take the band edge's own slope, in place of the program's estimated offset.", "known_error": "Against measurements, and as a share of their mean size, HSE06 missed the volumes of 12 dopants in Si, Ge, GaAs and diamond by 20% on average, the pressure shifts of 16 levels in Si, Ge, GaAs and InP by 19%, and the traceless dipoles of 6 defects in Si and diamond by 26%, with every clear sign right. Most of those levels' shifts are largely the band's own. No other host was checked, and so no oxide or nitride.", "definitions": "Strain and stress are positive in tension. The conventional cell's a lies along x and its b in the plane of x and y, and tensors are listed as xx, yy, zz, yz, xz and xy. The elastic dipole is minus the formation energy's slope in the strain, with the atoms' chemical potentials fixed. The relaxation volume is that energy's slope in the pressure, where 1 Å³ is 6.24 meV/GPa. It's the crystal's change of volume at a fixed number of sites. An atom's listed neighbours are only its nearest, and may leave out bonds that are over about a tenth longer. A charged defect's values depend on where its electrons go, and have the Fermi level tied to the valence band's top unless they name the conduction band. Where a strain splits either edge, dipoles and slopes take its mean, while the series takes the highest valence state and the lowest conduction one. Under biaxial strain the crystal is a film on the named plane with a free face, and under uniaxial stress a bar along the named direction with free sides, both by linear elasticity. Slopes are for the printed orientation under each equivalent plane or direction. The series takes at each sign the one that lowers the energy most, as if the defect could turn. Each charge is oriented and turned by itself, so the difference of two charges' printed slopes needn't be a level's.", "notes": ["At the charge -2: In the search this pair lay above its separated parts at every Fermi level, so it isn't bound, and would last only while they can't move.", "All the methods share a supercell and k-point that needn't have the host's symmetry. Where an unpaired electron has nearly equal orbitals to choose from, that can pick one or turn the dipole.", "r²SCAN has no value for the charge 0, since its spin was shared out differently.", "r²SCAN has no value for the charge -1, since its spin was shared out differently."], "host_crystal": {"space_group": "Fm-3m", "a_b_c_Å": {"HSE06": [4.202, 4.202, 4.202], "DD-r²SCAN": [4.166, 4.166, 4.166], "r²SCAN": [4.204, 4.204, 4.204], "HSEsol": [4.175, 4.175, 4.175]}, "volume_per_atom_Å3": {"HSE06": 9.27, "DD-r²SCAN": 9.04, "r²SCAN": 9.29, "HSEsol": 9.1}, "bulk_modulus_GPa": {"HSE06": 167, "DD-r²SCAN": 181, "r²SCAN": 167, "HSEsol": 173}, "elastic_constants_in_HSE06_GPa": {"C11": 306, "C12": 97, "C44": 155}, "band_gap_eV": {"HSE06": 6.55, "DD-r²SCAN": 8.94, "r²SCAN": 5.69, "HSEsol": 6.69}, "gap_under_pressure_meV_per_GPa": {"HSE06": 64.5, "DD-r²SCAN": 64.7, "r²SCAN": 61.2, "HSEsol": 63.3, "G₀W₀": 73.0}, "dipole_to_add_per_unit_charge_for_the_conduction_band_in_HSE06_eV": [10.8, 10.8, 10.8, 0.0, 0.0, 0.0]}, "states": [{"charge": 0, "net_spin_μB": 2, "structure_in_HSE06": {"point_group_within_0.04_Å": "mmm", "in_words": "One Li has 4 O at 1.99 to 2.12 Å, 2 O at 2.38 Å and 5 Mg at 2.71 to 2.82 Å, and lies 0.26 Å from a site of Mg, which in the perfect crystal has 6 neighbours at a mean 2.10 Å. A second has the same distances. The largest moments, in μB, are 0.69 on O and 0.69 on O.", "nearest_atoms_Å": ["Li 1.23 1.23 0.00", "Li -1.23 -1.23 0.00", "O -3.21 -1.07 0.00", "O -1.06 -3.22 0.00", "O 3.21 1.07 0.00", "O 1.06 3.22 0.00", "O -1.04 -1.04 -2.10", "O -1.04 -1.04 2.10", "O 1.04 1.04 2.10", "O 1.04 1.04 -2.10", "O 1.14 -1.15 0.00", "O -1.15 1.15 0.00", "Mg 3.15 3.15 0.00", "Mg -3.15 -3.15 0.00", "Mg 1.05 3.14 2.08", "Mg -1.05 -3.14 -2.08", "Mg 3.13 1.06 -2.08", "Mg -3.13 -1.06 2.08", "Mg -3.13 -1.06 -2.08", "Mg 1.06 3.14 -2.08"]}, "Bader_charges_and_volumes_in_HSE06": "Li +0.89 e and 2.9 Å³; Li +0.89 e and 2.9 Å³; the perfect host's Mg +1.74 e and 4.5 Å³; the perfect host's O -1.74 e and 14.1 Å³", "elastic_dipole_eV": {"HSE06": [2.0, 2.0, -0.4, 0.0, 0.0, 5.1], "DD-r²SCAN": [2.6, 2.6, 0.0, 0.0, 0.0, 5.0], "HSEsol": [1.6, 1.6, -0.9, 0.0, 0.0, 5.2]}, "relaxation_volume_Å3": {"HSE06": 1.2, "DD-r²SCAN": 1.6, "HSEsol": 0.7}, "slopes_of_the_formation_energy": {"meV_per_%_of_biaxial_strain": {"(0 0 1)": {"HSE06": -43, "DD-r²SCAN": -53, "HSEsol": -37}, "(0 1 0), (1 0 0)": {"HSE06": -3, "DD-r²SCAN": -11, "HSEsol": 3}}, "meV_per_%_of_strain_under_uniaxial_stress": {"[1 1 0]": {"HSE06": -74, "DD-r²SCAN": -78, "HSEsol": -73}, "[1 -1 0]": {"HSE06": 33, "DD-r²SCAN": 28, "HSEsol": 38}, "[1 0 -1], [0 1 1], [1 0 1], [0 1 -1]": {"HSE06": -2, "DD-r²SCAN": -5, "HSEsol": 1}}}}, {"charge": -1, "net_spin_μB": 1, "structure_in_HSE06": {"point_group_within_0.04_Å": "mm2", "in_words": "One Li has 6 O at 2.01 to 2.33 Å and 6 Mg at 2.82 to 2.89 Å, and lies 0.15 Å from a site of Mg, which in the perfect crystal has 6 neighbours at a mean 2.10 Å. A second has the same distances. The largest moments, in μB, are 0.68 on O.", "nearest_atoms_Å": ["Li 1.11 1.11 0.00", "Li -1.11 -1.11 0.00", "O -1.14 -3.13 0.00", "O 3.13 1.14 0.00", "O 0.99 -0.99 0.00", "O -1.14 -0.96 -2.14", "O -1.14 -0.96 2.14", "O 0.96 1.14 2.14", "O 0.96 1.14 -2.14", "O -3.30 -0.98 0.00", "O 0.98 3.30 0.00", "O -1.22 1.22 0.00", "Mg 0.94 -3.04 0.00", "Mg 3.04 -0.94 0.00", "Mg -1.13 -3.04 2.07", "Mg 3.04 1.13 -2.08", "Mg 3.04 1.13 2.07", "Mg -1.13 -3.04 -2.08", "Mg 3.05 3.21 0.00", "Mg -3.21 -3.05 0.00"]}, "Bader_charges_and_volumes_in_HSE06": "Li +0.89 e and 2.9 Å³; Li +0.89 e and 2.9 Å³", "elastic_dipole_eV": {"HSE06": [0.8, 0.8, 0.8, 0.0, 0.0, 2.9], "DD-r²SCAN": [1.2, 1.2, 1.1, 0.0, 0.0, 2.8], "HSEsol": [0.3, 0.3, 0.4, 0.0, 0.0, 3.2]}, "relaxation_volume_Å3": {"HSE06": 0.8, "DD-r²SCAN": 1.0, "HSEsol": 0.3}, "relaxation_volume_with_the_Fermi_level_at_the_conduction_band_Å3": {"HSE06": -9.5, "DD-r²SCAN": -9.3, "HSEsol": -9.8}, "slopes_of_the_formation_energy": {"meV_per_%_of_biaxial_strain": {"(0 0 1)": {"HSE06": -12, "DD-r²SCAN": -18, "HSEsol": -4}, "(0 1 0), (1 0 0)": {"HSE06": -11, "DD-r²SCAN": -15, "HSEsol": -5}}, "meV_per_%_of_strain_under_uniaxial_stress": {"[1 1 0]": {"HSE06": -37, "DD-r²SCAN": -38, "HSEsol": -36}, "[1 -1 0]": {"HSE06": 25, "DD-r²SCAN": 21, "HSEsol": 32}, "[1 0 -1], [0 1 1], [1 0 1], [0 1 -1]": {"HSE06": -5, "DD-r²SCAN": -7, "HSEsol": -2}}}}, {"charge": -2, "net_spin_μB": 0, "structure_in_HSE06": {"point_group_within_0.1_Å": "mmm", "in_words": "One Li has 6 O at 2.09 to 2.23 Å, 1 Li at 2.80 Å and 6 Mg at 2.85 to 2.93 Å, and lies on a site of Mg, which in the perfect crystal has 6 neighbours at a mean 2.10 Å. A second has the same distances.", "nearest_atoms_Å": ["Li 0.99 0.99 0.00", "Li -0.99 -0.99 0.00", "O 1.10 -1.10 0.00", "O -1.10 1.10 0.00", "O -1.05 -1.05 -2.16", "O -1.05 -1.05 2.16", "O 1.05 1.05 2.16", "O 1.05 1.05 -2.16", "O -1.05 -3.22 0.00", "O 1.05 3.22 0.00", "O -3.22 -1.05 0.00", "O 3.22 1.05 0.00", "Mg -1.02 1.02 2.03", "Mg 1.02 -1.02 -2.03", "Mg -1.02 1.02 -2.03", "Mg 1.02 -1.02 2.03", "Mg -1.02 3.12 0.00", "Mg 1.02 -3.12 0.00", "Mg 3.12 -1.02 0.00", "Mg -3.12 1.02 0.00"]}, "Bader_charges_and_volumes_in_HSE06": "Li +0.89 e and 2.9 Å³; Li +0.89 e and 2.9 Å³", "elastic_dipole_eV": {"HSE06": [2.6, 2.6, 2.2, 0.0, 0.0, 0.0], "DD-r²SCAN": [2.7, 2.7, 2.3, 0.0, 0.0, 0.0], "r²SCAN": [2.2, 2.2, 1.9, 0.0, 0.0, 0.0], "HSEsol": [2.3, 2.3, 2.0, 0.0, 0.0, 0.0]}, "relaxation_volume_Å3": {"HSE06": 2.4, "DD-r²SCAN": 2.3, "r²SCAN": 2.0, "HSEsol": 2.0}, "relaxation_volume_with_the_Fermi_level_at_the_conduction_band_Å3": {"HSE06": -18.3, "DD-r²SCAN": -18.5, "r²SCAN": -17.6, "HSEsol": -18.3}, "slopes_of_the_formation_energy": {"meV_per_%_of_biaxial_strain": {"(0 0 1)": {"HSE06": -37, "DD-r²SCAN": -39, "r²SCAN": -33, "HSEsol": -34}, "(0 1 0), (1 0 0)": {"HSE06": -32, "DD-r²SCAN": -34, "r²SCAN": -27, "HSEsol": -29}}, "meV_per_%_of_strain_under_uniaxial_stress": {"[1 1 0], [1 -1 0]": {"HSE06": -18, "DD-r²SCAN": -19, "r²SCAN": -15, "HSEsol": -16}, "[1 0 -1], [0 1 1], [1 0 1], [0 1 -1]": {"HSE06": -15, "DD-r²SCAN": -16, "r²SCAN": -13, "HSEsol": -13}}}}], "levels": [{"transition": "(0/-1)", "above_the_valence_band_eV": {"HSE06": 0.6, "DD-r²SCAN": 1.67, "HSEsol": 0.54}, "growth_of_its_distance_from_the_valence_band_meV_per_GPa": {"HSE06": -2, "DD-r²SCAN": -3, "HSEsol": -2}, "growth_of_its_distance_from_the_conduction_band_meV_per_GPa": {"HSE06": 67, "DD-r²SCAN": 68, "HSEsol": 66}}, {"transition": "(-1/-2)", "above_the_valence_band_eV": {"HSE06": 1.02, "DD-r²SCAN": 2.13, "HSEsol": 0.98}, "growth_of_its_distance_from_the_valence_band_meV_per_GPa": {"HSE06": 10, "DD-r²SCAN": 8, "HSEsol": 11}, "growth_of_its_distance_from_the_conduction_band_meV_per_GPa": {"HSE06": 55, "DD-r²SCAN": 57, "HSEsol": 53}}], "agreement_of_the_methods": "Each of the defect's volumes and slopes has 3 to 4 methods. Of the 20 that aren't close to zero, they differ on the sign of 1 (the biaxial slope for the charge 0 on (0 1 0)), and their range is a median 20% of the largest size. They agree on the order of the charges' volumes.", "series_in_HSE06": {"hydrostatic_pressure": {"volume_change_%": [-1.5, 0.0, 1.5], "pressure_GPa": [2.59, 0.0, -2.42], "band_gap_eV": [6.718, 6.554, 6.395], "charge_0": {"change_in_formation_energy_meV": [14, 0, -22], "mean_distance_from_Li_to_its_4_nearest_O_Å": [2.043, 2.054, 2.064]}, "charge_-1": {"change_in_formation_energy_meV": [8, 0, -16], "mean_distance_from_Li_to_its_5_nearest_O_Å": [2.109, 2.121, 2.134]}, "charge_-2": {"change_in_formation_energy_meV": [32, 0, -38], "mean_distance_from_Li_to_its_6_nearest_O_Å": [2.148, 2.162, 2.176]}, "(0/-1)_above_the_valence_band_eV": [0.589, 0.596, 0.602], "(-1/-2)_above_the_valence_band_eV": [1.042, 1.017, 0.995]}, "biaxial_strain_on_(0 0 1)_unless_another_is_named": {"strain_%": [-2.0, -1.0, 0.0, 1.0, 2.0], "stress_GPa": [-7.76, -3.63, 0.0, 3.2, 6.02], "volume_change_per_unit_strain": 1.36, "band_gap_eV": [6.792, 6.671, 6.554, 6.392, 6.232], "rise_of_the_valence_top_beyond_its_mean_slope_meV": [51, 29, 0, 15, 28], "charge_0": {"plane": ["(0 1 0)", "(0 1 0)", null, "(0 0 1)", "(0 0 1)"], "change_in_formation_energy_meV": [-33, -6, 0, -50, -112], "mean_distance_from_Li_to_its_4_nearest_O_Å": [2.025, 2.039, 2.054, 2.053, 2.052]}, "charge_-1": {"plane": ["(0 1 0)", "(0 1 0)", null, "(0 0 1)", "(0 0 1)"], "change_in_formation_energy_meV": [-72, -28, 0, -39, -96], "mean_distance_from_Li_to_its_5_nearest_O_Å": [2.095, 2.108, 2.121, 2.129, 2.138]}, "charge_-2": {"plane": ["(0 1 0)", "(0 1 0)", null, "(0 0 1)", "(0 0 1)"], "change_in_formation_energy_meV": [-96, -43, 0, -77, -174], "mean_distance_from_Li_to_its_6_nearest_O_Å": [2.138, 2.15, 2.162, 2.176, 2.189]}, "(0/-1)_above_the_valence_band_eV": [0.556, 0.574, 0.596, 0.607, 0.611], "(-1/-2)_above_the_valence_band_eV": [0.994, 1.003, 1.017, 0.979, 0.939]}, "uniaxial_stress_along_[1 1 0]_unless_another_is_named": {"strain_%": [-1.0, 0.0, 1.0], "stress_GPa": [-3.36, 0.0, 3.15], "volume_change_per_unit_strain": 0.65, "band_gap_eV": [6.59, 6.554, 6.438], "rise_of_the_valence_top_beyond_its_mean_slope_meV": [33, 0, 45], "charge_0": {"direction": ["[1 -1 0]", null, "[1 1 0]"], "change_in_formation_energy_meV": [-38, 0, -77], "mean_distance_from_Li_to_its_4_nearest_O_Å": [2.053, 2.054, 2.051]}, "charge_-1": {"direction": ["[1 -1 0]", null, "[1 1 0]"], "change_in_formation_energy_meV": [-65, 0, -85], "mean_distance_from_Li_to_its_5_nearest_O_Å": [2.117, 2.121, 2.125]}, "charge_-2": {"direction": ["[1 0 -1]", null, "[1 1 0]"], "change_in_formation_energy_meV": [-56, 0, -112], "mean_distance_from_Li_to_its_6_nearest_O_Å": [2.156, 2.162, 2.168]}, "(0/-1)_above_the_valence_band_eV": [0.569, 0.596, 0.588], "(-1/-2)_above_the_valence_band_eV": [1.026, 1.017, 0.99]}}, "run_times": ["HSE06 relaxation and search for lower states of the perfect supercell, in the DFT code (160 atoms): 27 s on one H100.", "HSE06 relaxation and search for lower states, in the DFT code, 3 runs (160 atoms): 26 to 40 s each on one H100.", "HSE06 relaxations and searches for lower states under strain of the perfect supercell, in the DFT code (160 atoms): 40 s on one H100.", "HSE06 relaxations and searches for lower states under strain of the perfect supercell, in the DFT code, 5 runs (160 atoms): 38 to 82 s each on one H200.", "HSE06 relaxations and searches for lower states under strain, in the DFT code, 3 runs (160 atoms): 156 to 263 s each on one H100.", "DD-r²SCAN relaxation and search for lower states of the perfect supercell, in the DFT code (160 atoms): 33 s on one H200.", "DD-r²SCAN relaxation and search for lower states, in the DFT code, 3 runs (160 atoms): 38 to 78 s each on one H100.", "r²SCAN relaxation and search for lower states of the perfect supercell, in the DFT code (160 atoms): 104 s on 8 vCPUs (AMD EPYC).", "r²SCAN relaxation and search for lower states, in the DFT code, 3 runs (160 atoms): 143 to 434 s each on 8 vCPUs (AMD EPYC 9755).", "HSEsol relaxation and search for lower states of the perfect supercell, in the DFT code (160 atoms): 41 s on one H200.", "HSEsol relaxation and search for lower states, in the DFT code, 3 runs (160 atoms): 45 to 54 s each on one H100."]}